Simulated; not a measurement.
{"series": "Wet etching by OH⁻, with 3 further water molecules: M(OH) with three M′H₃ groups, one of which leaves", "what_changes": "the elements M and M′", "about": "These values are gathered from the members' own records, and the series may have further members that aren't given here. A pair of members is compared in the methods that have both. The methods disagree on it if two put it in opposite orders, each by more than any stated margin, and it's otherwise too close to tell if one is within that margin. Signs are counted likewise. A percentage is null where the mean size is within the margin. Agreement between methods doesn't show that they're right.", "quantities": [{"quantity": "the free-energy barrier at 25 °C, in kJ/mol, as the largest rise from the separate reactants, their complex or an intermediate", "methods_and_checks": ["Each cluster is a free molecule, whose name gives the bond that breaks after a dash, or as atoms 1 and 2 of its SMILES, and one step's rate isn't a film's etch rate. The functionals' values are def2-TZVPD single points by PySCF 2.15.1, in SMD water unless another continuum is named, on B3LYP-D4's structures, which a learned potential proposed, and with B3LYP-D4's vibrations. Any CCSD(T) is Psi4 1.11's DLPNO, with MP2's correction to the basis limit and ωB97M-V's solvation. The separate reactants are the cluster alone, and the etchant with its waters, each at 1 mol/L but for water, which is pure. Every method's barrier is along the path whose top is the lowest found by ωB97M-V, though it may start from a minimum beside that path, and every method's highest free energy is on that same path, which needn't be the lowest by the other methods. These calculations missed their check against measurements. ωB97M-V's barriers are 13 kJ/mol (17%) off on average for molecules in water, and order 49 of 53 clearly different pairs rightly, but its differences are about as far off as the measured ones are large. Against films' etch rates it's 27 kJ/mol (30%) off for Si, Ge and their compounds, and 44 (54%) too low for metals' oxides. It orders only 24 of 35 clear pairs of films rightly, and wrongly makes nitride faster than silica in dilute HF, and Ge slower than Si in H₂O₂.", "Water's own path also runs in such a bath, so a barrier above water's doesn't mean that this etchant slows the step."], "members": [{"member": "Si(SiH₃)₂(OH)–SiH₃", "note": "Associative.", "ωB97M-V": 49.0, "PBE0-D3(BJ)": 56.6, "r²SCAN-D4": 54.0, "LC-ωPBE-D3(BJ)": 59.7, "CCSD(T)": 61.8, "ωB97M-V in C-PCM": 52.5}, {"member": "Ge(SiH₃)₂(OH)–SiH₃", "note": "Direct.", "ωB97M-V": 87.4, "PBE0-D3(BJ)": 92.4, "r²SCAN-D4": 90.1, "LC-ωPBE-D3(BJ)": 105.9, "ωB97M-V in C-PCM": 84.3}, {"member": "Ge(GeH₃)₂(OH)–GeH₃", "note": "Associative.", "ωB97M-V": 84.7, "PBE0-D3(BJ)": 83.1, "r²SCAN-D4": 69.0, "LC-ωPBE-D3(BJ)": 94.0, "ωB97M-V in C-PCM": 75.9}], "agreement": {"margin": 4.0, "all methods": {"on_each_member's_sign": {"agree": 3, "disagree": 0}, "on_each_pair's_order": {"agree": 2, "disagree": 0, "too_close_to_tell": 1}}, "PBE0-D3(BJ) against ωB97M-V": {"on_each_member's_sign": {"agree": 3, "disagree": 0}, "on_each_pair's_order": {"agree": 2, "disagree": 0, "too_close_to_tell": 1}, "mean_difference": 3.67, "mean_absolute_difference_as_percent_of_the_mean_size": 6.4, "mean_absolute_difference_in_changes_between_members_as_percent_of_their_mean_size": 24.0}, "r²SCAN-D4 against ωB97M-V": {"on_each_member's_sign": {"agree": 3, "disagree": 0}, "on_each_pair's_order": {"agree": 2, "disagree": 0, "too_close_to_tell": 1}, "mean_difference": -2.67, "mean_absolute_difference_as_percent_of_the_mean_size": 10.6, "mean_absolute_difference_in_changes_between_members_as_percent_of_their_mean_size": 53.9}, "LC-ωPBE-D3(BJ) against ωB97M-V": {"on_each_member's_sign": {"agree": 3, "disagree": 0}, "on_each_pair's_order": {"agree": 2, "disagree": 0, "too_close_to_tell": 1}, "mean_difference": 12.8, "mean_absolute_difference_as_percent_of_the_mean_size": 17.4, "mean_absolute_difference_in_changes_between_members_as_percent_of_their_mean_size": 24.0}, "ωB97M-V in C-PCM against ωB97M-V": {"on_each_member's_sign": {"agree": 3, "disagree": 0}, "on_each_pair's_order": {"agree": 2, "disagree": 0, "too_close_to_tell": 1}, "mean_difference": -2.8, "mean_absolute_difference_as_percent_of_the_mean_size": 7.0, "mean_absolute_difference_in_changes_between_members_as_percent_of_their_mean_size": 32.0}}}, {"quantity": "the path's highest free energy above the separate reactants at 25 °C, in kJ/mol", "methods_and_checks": ["Each cluster is a free molecule, whose name gives the bond that breaks after a dash, or as atoms 1 and 2 of its SMILES, and one step's rate isn't a film's etch rate. The functionals' values are def2-TZVPD single points by PySCF 2.15.1, in SMD water unless another continuum is named, on B3LYP-D4's structures, which a learned potential proposed, and with B3LYP-D4's vibrations. Any CCSD(T) is Psi4 1.11's DLPNO, with MP2's correction to the basis limit and ωB97M-V's solvation. The separate reactants are the cluster alone, and the etchant with its waters, each at 1 mol/L but for water, which is pure. Every method's barrier is along the path whose top is the lowest found by ωB97M-V, though it may start from a minimum beside that path, and every method's highest free energy is on that same path, which needn't be the lowest by the other methods. These calculations missed their check against measurements. ωB97M-V's barriers are 13 kJ/mol (17%) off on average for molecules in water, and order 49 of 53 clearly different pairs rightly, but its differences are about as far off as the measured ones are large. Against films' etch rates it's 27 kJ/mol (30%) off for Si, Ge and their compounds, and 44 (54%) too low for metals' oxides. It orders only 24 of 35 clear pairs of films rightly, and wrongly makes nitride faster than silica in dilute HF, and Ge slower than Si in H₂O₂.", "Water's own path also runs in such a bath, so a barrier above water's doesn't mean that this etchant slows the step."], "members": [{"member": "Si(SiH₃)₂(OH)–SiH₃", "ωB97M-V": 33.7, "PBE0-D3(BJ)": 39.4, "r²SCAN-D4": 33.0, "LC-ωPBE-D3(BJ)": 48.6, "CCSD(T)": 42.9, "ωB97M-V in C-PCM": 32.9}, {"member": "Ge(SiH₃)₂(OH)–SiH₃", "ωB97M-V": 87.4, "PBE0-D3(BJ)": 92.4, "r²SCAN-D4": 90.1, "LC-ωPBE-D3(BJ)": 105.9, "ωB97M-V in C-PCM": 84.3}, {"member": "Ge(GeH₃)₂(OH)–GeH₃", "ωB97M-V": 84.7, "PBE0-D3(BJ)": 83.1, "r²SCAN-D4": 69.0, "LC-ωPBE-D3(BJ)": 94.0, "ωB97M-V in C-PCM": 75.9}], "agreement": {"margin": 4.0, "all methods": {"on_each_member's_sign": {"agree": 3, "disagree": 0}, "on_each_pair's_order": {"agree": 2, "disagree": 0, "too_close_to_tell": 1}}, "PBE0-D3(BJ) against ωB97M-V": {"on_each_member's_sign": {"agree": 3, "disagree": 0}, "on_each_pair's_order": {"agree": 2, "disagree": 0, "too_close_to_tell": 1}, "mean_difference": 3.03, "mean_absolute_difference_as_percent_of_the_mean_size": 6.0, "mean_absolute_difference_in_changes_between_members_as_percent_of_their_mean_size": 13.6}, "r²SCAN-D4 against ωB97M-V": {"on_each_member's_sign": {"agree": 3, "disagree": 0}, "on_each_pair's_order": {"agree": 2, "disagree": 0, "too_close_to_tell": 1}, "mean_difference": -4.57, "mean_absolute_difference_as_percent_of_the_mean_size": 9.3, "mean_absolute_difference_in_changes_between_members_as_percent_of_their_mean_size": 34.3}, "LC-ωPBE-D3(BJ) against ωB97M-V": {"on_each_member's_sign": {"agree": 3, "disagree": 0}, "on_each_pair's_order": {"agree": 2, "disagree": 0, "too_close_to_tell": 1}, "mean_difference": 14.2, "mean_absolute_difference_as_percent_of_the_mean_size": 20.7, "mean_absolute_difference_in_changes_between_members_as_percent_of_their_mean_size": 17.1}, "ωB97M-V in C-PCM against ωB97M-V": {"on_each_member's_sign": {"agree": 3, "disagree": 0}, "on_each_pair's_order": {"agree": 2, "disagree": 0, "too_close_to_tell": 1}, "mean_difference": -4.23, "mean_absolute_difference_as_percent_of_the_mean_size": 6.2, "mean_absolute_difference_in_changes_between_members_as_percent_of_their_mean_size": 14.9}}}]}